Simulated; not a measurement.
{"formula": "Cs3Y(BO3)2", "space_group": "P-3m1", "property": "band gap", "method": {"name": "HSE06, without phonons or spin–orbit coupling, but for the values that name the coupling", "program": "dft", "known_error": "In our tests on crystals other than halides to which it gave 4 to 6 eV, HSE06 missed 14 measured band gaps by 0.4 eV on average, nearly always too narrow, and 28 edges of absorption by as much, either way."}, "values": {"band_gap_eV": 4.35, "gap_type": "direct", "valence_top_at": "Γ", "conduction_bottom_at": "Γ", "least_direct_gap_eV": 4.35, "band_gap_with_spin_orbit_eV": 4.36}, "structure": {"cell": {"a": 5.694, "c": 7.536}, "sites": [["Cs", "1a", 0, 0, 0], ["Cs", "2d", "1/3", "2/3", 0.2302], ["Y", "1b", 0, 0, 0.5], ["B", "2d", "1/3", "2/3", 0.6709], ["O", "6i", 0.1922, 0.8078, 0.6723]], "relaxed_in": "r²SCAN", "starting_structure": "a guess, made by putting other elements into another crystal's structure, and relaxing or resizing it with learned potentials"}, "ground_state": {"method": "r²SCAN", "program": "dft", "energy_above_hull_meV_per_atom": 9, "band_gap_eV": 3.34, "magnetic_order": "none"}, "notes_on_the_results": {"notes": ["The gap with spin–orbit coupling is HSE06's, plus the 0.01 eV that the coupling adds to the gap in r²SCAN on this structure."]}, "run_times": {"this_property": ["HSE06 single point with band energies (12 atoms, 36 k-points, bands at 2 k-points): 11 s on 16 vCPUs (Intel Xeon).", "r²SCAN+SOC single point with band energies (12 atoms, 48 k-points, with a search for the band edges over many further k-points): 11 s on 16 vCPUs (Intel Xeon).", "Together these used 5.9 vCPU-minutes.", "Of these, the runs added for a study of the band edges with spin–orbit coupling (methods run: r²SCAN+SOC) used 2.9 vCPU-minutes.", "A calculation may also rest on runs that weren't added for it."]}}